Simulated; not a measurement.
{"material": "Pm-3m LaPd₃(111) on Pnma SrCaGe(100)", "family": "metals on semiconductors and insulators", "design": {"substrate": "SrCaGe", "film": "LaPd3", "fit": 1}, "method": "One abrupt interface between two stoichiometric slabs in vacuum, at 0 K, with the film strained to the substrate. Indices are on the axes of each space group's standard setting. Each crystal was relaxed beforehand in r²SCAN+rVV10 in VASP. The learned potential PET-MAD ranked its faces and endings, and with D3 chose the arrangement, and but for magnetic metals and some other magnets set the film's thinning and inner displacements and each slab's far face, which DFT holds as they are. r²SCAN+rVV10 in our DFT code (PAW, 480 eV, dipole correction) relaxed up to 6 Å on each side of the interface, and the same atoms of each slab alone, for up to three pairs of endings. The values are those of the pair with the highest work of separation less the cost of its two cuts, which is the potential's less what the bare slabs gain in DFT. Band edges are those of the unstrained bulk crystals in HSE06, plus any spin–orbit shift from r²SCAN in VASP, lined up by the atoms' potentials in each slab's middle, and followed to the interface along any field there.", "check_against_measurements": {"summary": "The barriers were compared with published measurements on 249 pairs, whatever face was measured and with a pair's two barriers related by its measured gap, and were 0.45 eV off for electrons and 0.53 for holes (root mean square), with the largest misses on wide gaps. Their differences between two substrates under one metal beat predicting none, though for electrons only narrowly without the gaps of over 5 eV, but those between two metals on one substrate didn't: they were 0.44 eV off against 0.38, though 70% of those measured at 0.2 eV or more had the right sign. The works were compared with those of 62 pairs, mostly from liquid drops on ceramics or glass and then raised by 28% (the median by which the solid metals' calculated surface energies exceed their liquids' measured surface tensions), and were 0.76 J/m² too high on average, most of all on nitrides, SiC and diamond, and their differences were worse than predicting none (1.04 against 0.54 J/m²). The dipole is unchecked. Where two metals' barriers were calculated to differ by 0.65 eV or more, the measured difference was typically a third of that, so a ranking of metals is the calculation's, and may not hold in real contacts. The 25 electron barriers that were calculated at 0.6 eV or less, with 1.5 eV or more for holes, were 0.5 eV too low on average. About a fifth of the library was added after this comparison: most of its magnets, ordered alloys and semimetals, every crystal of over 24 atoms, and those with Pr, Nd or a noble gas. Eleven electron barriers with those metals, seven of them Cr's, were then 0.77 eV off, or 0.43 without Cr on BN, which was 2.2 eV too low. Three more were stopped unfinished.", "properties": {"electron barrier": {"bar": "missed, with an error in a change of substrate of 0.63 eV, against a bar of 0.40 and 1.31 for predicting no change", "least_change_taken_as_resolved": "0.65 eV"}, "hole barrier": {"bar": "missed, with an error in a change of substrate of 0.80 eV, against a bar of 0.40 and 1.71 for predicting no change", "least_change_taken_as_resolved": "0.8 eV"}}, "failed": {"a barrier's change between two metals on one substrate": "an error of 0.44 eV, against a bar of 0.40 and 0.38 for predicting no change", "work of separation": "an error in a change of 1.04 J/m², against a bar of 0.45 and 0.54 for predicting no change"}}, "known_limit": "Against measurements of liquid metals on crystals with a gap, this method's works of separation did worse than predicting no change. They are those of ideal, clean faces, and can be many times the measured ones, above all on diamond, SiC and nitrides.", "warnings": ["Nothing tests how far the two crystals would react in time, or whether this interface could be grown. Other faces, endings or oxygen contents can give very different values."], "caution": "Some of these results are doubtful; see the notes after them.", "substrate": {"formula": "SrCaGe", "space_group": "Pnma", "lattice_lengths_A": [8.089, 4.923, 9.116], "face": "(100)", "cells_in_the_ending": 1, "outer_planes_before_relaxing": "Sr, Ca at 1.0 Å, Ge₂ at 1.8 Å, Ca at 2.7 Å", "on_the_relaxed_bare_face": "each element's outermost atom lies at a depth of 0.0 Å for Sr, 0.6 Å for Ca and 1.3 Å for Ge", "hse06_gap_eV": 0.86, "r2scan_rvv10_gap_without_spin_orbit_coupling_eV": 0.73, "spin_orbit_coupling_included": true, "bare_ionisation_energy_eV": 2.44, "bare_electron_affinity_eV": 1.59}, "film": {"formula": "LaPd3", "space_group": "Pm-3m", "lattice_lengths_A": [4.184, 4.184, 4.184], "face": "(111)", "cells_in_the_ending": 1, "outer_planes_before_relaxing": "LaPd₃, LaPd₃ at 2.4 Å", "on_the_relaxed_bare_face": "each element's outermost atom lies at a depth of 0.0 Å for La and 0.3 Å for Pd", "note": "The lattice lengths are the unstrained crystal's, and the bare levels the strained film's.", "bare_work_function_eV": 3.64}, "fit": "3 cells of LaPd₃(111) on 2 of SrCaGe(100), with [11-2] along [010], in 89.7 Å² and 132 atoms; the film is strained by +2.7% and −3.9% in the plane and +0.8% along its normal", "values": {"electron_barrier_eV": 0.55, "hole_barrier_eV": 0.31, "work_of_separation_J_per_m2": 1.32, "shortest_distance_across_A": 2.5, "interface_dipole_eV": 1.51}, "standard_errors": {}, "definitions": {"electron_barrier_eV": "The substrate's conduction edge less the Fermi level.", "hole_barrier_eV": "The Fermi level less the substrate's valence edge.", "work_of_separation_J_per_m2": "The energy to part the interface into two relaxed slabs, with the film still strained.", "shortest_distance_across_A": "The shortest distance between an atom of the substrate and one of the film.", "interface_dipole_eV": "How far joining raises the film's levels against the substrate's, from where a common vacuum level puts them."}, "search": ["the learned potential PET-MAD, with D3's dispersion, relaxed 32 placings, and has a work of separation of 1.41 J/m² for this one", "SrCaGe ends, before relaxing and in one cell of its face, in Sr, Ca at 1.0 Å, Ge₂ at 1.8 Å, Ca at 2.7 Å", "LaPd₃ ends, before relaxing and in one cell of its face, in LaPd₃, LaPd₃ at 2.4 Å"], "other_endings": [], "bonding": "shortest distance across 2.50 Å (Pd–Ge, the film's atom first); contacts within 1.17 times their covalent radii and 0.7 Å of both atoms' shortest: Pd–Ge 1.1 per nm² at 2.50 Å, Pd–Ca 4.5 per nm² at 2.79–3.43 Å, Pd–Sr 6.7 per nm² at 2.80–3.26 Å, La–Sr 1.1 per nm² at 3.43 Å, La–Ge 1.1 per nm² at 3.61 Å", "structure": {"cell_A": [[-9.845, 0.0, 0.0], [-4.923, -9.116, 0.0], [0.0, 0.0, 50.4]], "symbols": "Sr Ca Ge Ge Ca Sr Sr Ca Ge Ge Ca Sr Sr Ca Ge Ge Ca Sr Sr Ca Ge Ge Ca Sr Sr Ca Ge Ge Ca Sr Sr Ca Ge Ge Ca Sr Sr Ca Ge Ge Ca Sr Sr Ca Ge Ge Ca Sr Sr Ca Ge Ge Ca Sr Sr Ca Ge Ge Ca Sr Sr Ca Ge Ge Ca Sr Sr Ca Ge Ge Ca Sr La Pd Pd Pd La Pd Pd Pd La Pd Pd Pd La Pd Pd Pd La Pd Pd Pd La Pd Pd Pd La Pd Pd Pd La Pd Pd Pd La Pd Pd Pd La Pd Pd Pd La Pd Pd Pd La Pd Pd Pd La Pd Pd Pd La Pd Pd Pd La Pd Pd Pd", "substrate_atoms": 72, "positions_from_the_learned_potential_A": [[-8.61, -1.68, 7.59], [-8.62, -5.46, 8.23], [-6.15, -3.52, 8.82], [-8.61, -8.15, 9.43], [-6.15, -0.55, 10.0], [-6.15, -6.19, 10.95], [-8.61, -2.9, 11.33], [-8.62, -8.44, 12.41], [-6.15, -0.97, 13.04], [-8.61, -5.52, 13.31], [-6.15, -3.88, 14.0], [-6.15, -7.48, 15.02], [-8.61, -1.63, 15.37], [-8.61, -5.23, 16.39], [-6.15, -3.59, 17.08], [-8.61, -8.15, 17.36], [-6.15, -0.68, 18.05], [-6.15, -6.19, 19.07], [-8.61, -2.93, 19.42], [-8.61, -8.44, 20.44], [-6.15, -0.97, 21.13], [-8.61, -5.52, 21.4], [-6.15, -3.88, 22.09], [-6.15, -7.48, 23.11], [-8.61, -1.63, 23.46], [-8.61, -5.23, 24.48], [-6.15, -3.59, 25.17], [-8.61, -8.15, 25.45], [-6.15, -0.68, 26.14], [-6.21, -6.2, 27.12], [-8.61, -2.95, 27.64], [-8.64, -8.69, 28.79], [-6.28, -0.91, 29.17], [-8.66, -5.69, 29.55], [-5.98, -3.59, 30.28], [-5.94, -7.32, 30.66], [-3.69, -1.68, 7.59], [-3.7, -5.46, 8.23], [-11.08, -3.52, 8.82], [-13.54, -8.15, 9.43], [-1.23, -0.55, 10.0], [-11.07, -6.19, 10.95], [-3.69, -2.9, 11.33], [-13.54, -8.44, 12.41], [-1.23, -0.97, 13.04], [-3.69, -5.52, 13.31], [-11.08, -3.88, 14.0], [-11.08, -7.48, 15.02], [-3.69, -1.63, 15.37], [-3.69, -5.23, 16.39], [-11.08, -3.59, 17.08], [-13.54, -8.15, 17.36], [-1.23, -0.68, 18.05], [-11.08, -6.19, 19.07], [-3.69, -2.93, 19.42], [-13.54, -8.44, 20.44], [-1.23, -0.97, 21.13], [-3.69, -5.52, 21.4], [-11.08, -3.88, 22.09], [-11.08, -7.48, 23.11], [-3.69, -1.63, 23.46], [-3.69, -5.23, 24.48], [-11.08, -3.59, 25.17], [-13.54, -8.15, 25.45], [-1.23, -0.67, 26.11], [-11.02, -6.23, 27.16], [-3.66, -2.94, 27.44], [-13.55, -8.51, 28.39], [-1.11, -1.03, 29.06], [-3.71, -5.47, 29.34], [-11.14, -3.74, 30.24], [-11.53, -7.27, 30.91], [-2.28, -1.73, 42.81], [-9.67, -6.26, 42.54], [-9.67, -3.28, 42.54], [-12.11, -4.77, 42.54], [-3.94, -4.77, 40.2], [-11.35, -3.21, 40.22], [-11.35, -6.33, 40.22], [-3.93, -1.73, 40.22], [-10.51, -4.77, 37.79], [-3.13, -0.22, 37.79], [-3.13, -3.26, 37.79], [-10.51, -1.74, 37.79], [-2.32, -1.7, 35.42], [-9.66, -6.46, 35.51], [-9.7, -3.18, 35.22], [-12.16, -4.78, 35.45], [-3.72, -4.78, 32.92], [-11.3, -2.82, 32.87], [-1.52, -0.08, 32.99], [-3.96, -1.72, 32.98], [-12.13, -7.8, 42.81], [-4.75, -3.23, 42.54], [-4.74, -0.24, 42.54], [-7.19, -1.73, 42.54], [-8.86, -1.73, 40.2], [-6.42, -0.17, 40.22], [-6.42, -3.3, 40.22], [-13.77, -7.81, 40.22], [-5.59, -1.74, 37.79], [-12.97, -6.29, 37.79], [-8.05, -0.22, 37.79], [-10.51, -7.81, 37.79], [-12.16, -7.82, 35.3], [-4.75, -3.3, 35.4], [-4.78, -0.23, 35.36], [-7.28, -1.73, 35.3], [-8.77, -1.68, 32.25], [-6.35, -0.44, 32.93], [-10.57, -5.31, 33.28], [-13.86, -7.85, 33.02], [-7.21, -4.76, 42.81], [-9.67, -0.19, 42.54], [-4.74, -6.32, 42.54], [-7.19, -7.81, 42.54], [-8.86, -7.81, 40.2], [-6.42, -6.25, 40.22], [-1.5, -0.26, 40.22], [-8.85, -4.77, 40.22], [-5.59, -7.81, 37.79], [-8.05, -3.26, 37.79], [-8.05, -6.29, 37.79], [-5.59, -4.77, 37.79], [-7.36, -4.7, 35.35], [-9.66, -0.29, 35.3], [-4.75, -6.22, 35.42], [-7.21, -7.8, 35.39], [-8.86, -7.74, 32.97], [-6.35, -6.19, 33.18], [-6.3, -3.25, 33.06], [-8.36, -4.72, 31.82]], "relaxed_positions_A": [[-8.61, -1.68, 7.59], [-8.62, -5.46, 8.23], [-6.15, -3.52, 8.82], [-8.61, -8.15, 9.43], [-6.15, -0.55, 10.0], [-6.15, -6.19, 10.95], [-8.61, -2.9, 11.33], [-8.62, -8.44, 12.41], [-6.15, -0.97, 13.04], [-8.61, -5.52, 13.31], [-6.15, -3.88, 14.0], [-6.15, -7.48, 15.02], [-8.61, -1.63, 15.37], [-8.61, -5.23, 16.39], [-6.15, -3.59, 17.08], [-8.61, -8.15, 17.36], [-6.15, -0.68, 18.05], [-6.15, -6.19, 19.07], [-8.61, -2.93, 19.42], [-8.61, -8.44, 20.44], [-6.15, -0.97, 21.13], [-8.61, -5.52, 21.4], [-6.15, -3.88, 22.09], [-6.15, -7.48, 23.11], [-8.61, -1.63, 23.46], [-8.61, -5.23, 24.48], [-6.15, -3.59, 25.17], [-8.61, -8.15, 25.45], [-6.15, -0.7, 26.13], [-6.18, -6.2, 27.11], [-8.62, -2.97, 27.63], [-8.64, -8.66, 28.72], [-6.25, -0.93, 29.12], [-8.68, -5.69, 29.63], [-6.03, -3.61, 30.33], [-5.94, -7.36, 30.69], [-3.69, -1.68, 7.59], [-3.7, -5.46, 8.23], [-11.08, -3.52, 8.82], [-13.54, -8.15, 9.43], [-1.23, -0.55, 10.0], [-11.07, -6.19, 10.95], [-3.69, -2.9, 11.33], [-13.54, -8.44, 12.41], [-1.23, -0.97, 13.04], [-3.69, -5.52, 13.31], [-11.08, -3.88, 14.0], [-11.08, -7.48, 15.02], [-3.69, -1.63, 15.37], [-3.69, -5.23, 16.39], [-11.08, -3.59, 17.08], [-13.54, -8.15, 17.36], [-1.23, -0.68, 18.05], [-11.08, -6.19, 19.07], [-3.69, -2.93, 19.42], [-13.54, -8.44, 20.44], [-1.23, -0.97, 21.13], [-3.69, -5.52, 21.4], [-11.08, -3.88, 22.09], [-11.08, -7.48, 23.11], [-3.69, -1.63, 23.46], [-3.69, -5.23, 24.48], [-11.08, -3.59, 25.17], [-13.54, -8.15, 25.45], [-1.24, -0.69, 26.1], [-11.06, -6.23, 27.15], [-3.67, -2.96, 27.5], [-13.55, -8.54, 28.4], [-1.14, -1.03, 29.06], [-3.72, -5.5, 29.4], [-11.12, -3.75, 30.29], [-11.53, -7.31, 30.94], [-2.26, -1.69, 42.87], [-9.64, -6.23, 42.6], [-9.64, -3.24, 42.6], [-12.08, -4.74, 42.6], [-3.91, -4.74, 40.26], [-11.32, -3.18, 40.28], [-11.32, -6.3, 40.28], [-3.9, -1.7, 40.29], [-10.49, -4.74, 37.85], [-3.1, -0.18, 37.85], [-3.1, -3.22, 37.85], [-10.49, -1.7, 37.85], [-2.3, -1.68, 35.47], [-9.64, -6.41, 35.55], [-9.7, -3.18, 35.27], [-12.14, -4.75, 35.5], [-3.71, -4.77, 32.94], [-11.3, -2.8, 32.9], [-1.52, -0.06, 33.05], [-3.96, -1.7, 33.02], [-12.1, -7.77, 42.87], [-4.72, -3.19, 42.6], [-4.72, -0.2, 42.6], [-7.16, -1.7, 42.6], [-8.83, -1.7, 40.26], [-6.4, -0.14, 40.28], [-6.4, -3.26, 40.28], [-13.75, -7.78, 40.29], [-5.56, -1.7, 37.85], [-12.95, -6.26, 37.85], [-8.02, -0.18, 37.85], [-10.49, -7.78, 37.85], [-12.15, -7.79, 35.37], [-4.74, -3.26, 35.43], [-4.77, -0.19, 35.42], [-7.26, -1.71, 35.37], [-8.78, -1.7, 32.42], [-6.36, -0.43, 33.02], [-10.57, -5.29, 33.31], [-13.87, -7.84, 33.09], [-7.18, -4.73, 42.87], [-9.64, -0.15, 42.6], [-4.72, -6.28, 42.6], [-7.16, -7.77, 42.6], [-8.83, -7.78, 40.26], [-6.4, -6.21, 40.28], [-1.48, -0.22, 40.28], [-8.82, -4.74, 40.29], [-5.56, -7.78, 37.85], [-8.02, -3.22, 37.85], [-8.02, -6.26, 37.85], [-5.56, -4.74, 37.85], [-7.31, -4.68, 35.4], [-9.66, -0.26, 35.37], [-4.73, -6.21, 35.46], [-7.19, -7.76, 35.43], [-8.84, -7.74, 33.02], [-6.33, -6.16, 33.2], [-6.3, -3.24, 33.1], [-8.34, -4.73, 31.91]], "largest_force_eV_per_A": 0.034}, "notes_on_the_results": {"warnings": ["The joined cell has rearranged, moving an atom of Pd in LaPd₃ by 1.3 Å, and another search could end elsewhere."]}, "run_times": ["structure search with the learned potential PET-MAD and D3 (132 atoms): 269 s on 16 vCPUs (AMD EPYC).", "r²SCAN+rVV10 potentials and edges of a bulk crystal in our DFT code (12 atoms): 16 s on 16 vCPUs (AMD EPYC).", "HSE06 band edges of a bulk crystal in our DFT code (12 atoms): 9 s on 16 vCPUs (AMD EPYC).", "r²SCAN+rVV10 relaxation of a slab in our DFT code, 3 runs (60 to 132 atoms): 40 to 501 s each on 16 vCPUs (AMD EPYC).", "r²SCAN+rVV10 single point of a slab in our DFT code (132 atoms): 285 s on 60 vCPUs (AMD EPYC).", "r²SCAN+rVV10 single point of a slab in our DFT code, 2 runs (60 to 72 atoms): 63 to 105 s each on 16 vCPUs (AMD EPYC, Intel Xeon)."]}